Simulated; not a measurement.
{"property": "binding of a point defect to a dislocation", "host": "Pt", "host_structure": "fcc", "dislocation": "1/2⟨110⟩ edge dislocation", "burgers_vector": "1/2⟨110⟩, 2.77 Å long", "line": "⟨112⟩", "glide_plane": "{111}", "defect": "Si in place of Pt", "series": ["Substitutes for Pt, and its vacancy, at the 1/2⟨110⟩ edge dislocation in Pt, by defect", "Si in place of Pt at the dislocations of Pt, by dislocation", "Substitutional Si at the 1/2⟨110⟩ edge dislocation in fcc elements, by host"], "definition": "The defect's energy in the perfect crystal less that at its best place found at the core, each over the same cell without it, so that a positive value means attraction. The defect is defined by the atoms added and removed, and may take any shape.", "cell": "A periodic cell of 744 atoms, 9.6 Å long along the line, has two straight dislocations of opposite sign. Each lies 25 Å from the nearest other, and the cell was strained to cancel its mean normal stresses across the line, which leaves shear stresses of up to 0.5 GPa. Like dislocations repeat every 43 Å on a glide plane, which makes a split or spread core narrower than a lone one. One dislocation takes the defect.", "method": "Plane-wave PAW DFT in our DFT code, at 0 K, with no vibrations or spin–orbit coupling. Every run has a cutoff of 330 eV (the middle of its fade, and below the program's default for many elements), with our DFT code's larger frozen core for Pt, and Gaussian smearing of 0.25 eV. PBEsol relaxed the structures, at its own lattice. The values in r²SCAN and RPBE are single points on those, scaled to each one's own volume. Each supercell's energy follows our DFT code's search for lower electronic states, magnetic ones included. The reference is a perfect supercell of 288 atoms with the same length along the line. Forces are under 0.02 eV/Å, with the atoms over 11 Å across the line from the defect held, on a 1×1×2 k-mesh that is shifted by a quarter step. Half-shifted meshes of 2×2×7 and 3×3×7 in the two cells, run from the same moments with no new search, change PBEsol's binding by -0.01 eV, which is added to each method's value. They also decide between places within 0.08 eV.", "search": "At the core the learned potential PET-MAD made 47 relaxations, from unlike sites and from random leaps. DFT relaxed 5 structures: the lowest of those and some sites picked for their strain or bonding. The perfect crystal was searched likewise, with 2 in DFT.", "known_errors": "This kind of calculation narrowly missed its check against measurements. r²SCAN gave 9 of 13 bindings within a factor of 1.5 (median error 18%), while H in Al, N in Fe, O in Ta and Ag in Al were 36 to 70% too weak. Differences between like cases had 13 of 16 signs right, but a median error of 53%, where 50% was allowed. That covers only the hosts Al, Fe, Ni, Cu, Ag, Ta and W. In a test with embedded-atom potentials, this cell bound a vacancy 16% more strongly in Al and 26% more strongly in Cu than a cell over twice as wide. In 5 DFT repeats, a line at least half as long again changed the binding by 0.015 eV (3%) on average. In 11 random cases, a search twice as wide and from another seed changed none by over 0.03 eV (3%). On nine bindings in Al, Cu, Mo and W, eight of them in smaller cells, r²SCAN in VASP differed by 0.012 eV (2%) on average, and by at most 0.035 eV (9%). On 27 in Al, Nb and Ta it differed by 0.029 eV (4%) on average, and most for Fe, whose moments differed too: by 0.12 eV (14%) in Ta, and by 0.23 eV in Nb, where our DFT code found no binding. In 58 tests of r²SCAN, PBEsol and RPBE on small cells, these settings gave forces within 0.5% of those at 600 eV with the default cores.", "binding_energy_eV": {"PBEsol": 1.06, "r²SCAN": 1.39, "RPBE": 1.23}, "agreement": "All find attraction. They span 0.33 eV, or 27% of their mean size.", "by_place": {"about": "PBEsol's binding at each unlike place that it relaxed, on the relaxations' mesh, plus the finer meshes' change of the best place's binding. So the other rows can be 0.1 eV off.", "columns": ["x from the core's middle (Å)", "y", "the clean site's volume (% over the crystal's)", "nearest atoms", "binding (eV)"], "rows": [[-0.5, 1.4, 8.3, "7 Pt at 2.31–2.76 Å", 1.06], [1.0, 1.4, 8.3, "7 Pt at 2.31–2.78 Å", 1.04], [-3.0, -0.9, -1.6, "11 Pt at 2.47–2.97 Å", 0.55], [3.5, -0.9, -1.5, "11 Pt at 2.47–2.96 Å", 0.53], [7.8, -12.2, -0.1, "12 Pt at 2.68–2.78 Å", 0.01, "between the dislocations"]]}, "structures_in_PBEsol": {"about": "Of the main states. Atoms are given in Å from the guest, with z along the line, and at the core y normal to {111}. The crystal's nearest neighbours are 2.77 Å apart. A Löwdin charge depends on its basis, and suits only a comparison of the two places.", "clean_core": {"atoms_unlike_the_crystal's_by_common_neighbour_analysis_in_4.80_ang_of_line": {"hcp": 6, "other": 8}}, "at_the_core": {"ang_from_the_core's_middle": 1.5, "side": "away from the extra half-plane (stretched)", "clean_site's_Voronoi_volume_percent_over_the_crystal's": 8.3, "nearest_atoms": "7 Pt at 2.31–2.76 Å", "ang_off_its_site": 0.7, "host_atoms_that_moved_over_0.3_bonds": 1, "Lowdin_charge_e": -0.11, "moment_added_to_the_cell_muB": 0.0, "atoms": ["Si 0.00 0.00 0.00", "Pt 0.03 -1.32 -1.89", "Pt -1.80 -0.10 1.57", "Pt 1.73 -0.12 1.65", "Pt 1.50 1.89 -0.21", "Pt -1.48 1.92 -0.23", "Pt -1.24 -2.39 0.39", "Pt 1.31 -2.40 0.38", "Pt -0.01 1.95 2.31", "Pt 0.02 1.83 -2.61", "Pt 3.31 -0.08 -0.93", "Pt -3.31 -0.05 -0.97", "Pt 0.04 -2.40 2.80", "Pt -1.86 -0.10 -3.35", "Pt 1.91 -0.11 -3.35", "Pt -2.46 -2.39 -1.96", "Pt 2.52 -2.41 -1.98", "Pt 0.00 -0.12 4.13"]}, "in_the_perfect_crystal": {"nearest_atoms": "12 Pt at 2.71–2.73 Å", "ang_off_its_site": 0.0, "host_atoms_that_moved_over_0.3_bonds": 0, "Lowdin_charge_e": -0.22, "moment_added_to_the_cell_muB": 0.0, "atoms": ["Si 0.00 0.00 0.00", "Pt 0.00 -2.22 1.57", "Pt 0.00 2.22 -1.57", "Pt -2.72 0.00 0.00", "Pt 2.72 0.00 0.00", "Pt -1.36 2.22 0.79", "Pt -1.36 -2.22 -0.79", "Pt 1.36 -2.22 -0.79", "Pt 1.36 2.22 0.79", "Pt -1.36 0.00 2.36", "Pt -1.36 0.00 -2.36", "Pt 1.36 0.00 2.36", "Pt 1.36 0.00 -2.36", "Pt 2.78 -2.27 1.60", "Pt -2.78 2.27 -1.60", "Pt -2.78 -2.27 1.60", "Pt 2.78 2.27 -1.60", "Pt 0.00 -2.26 -3.22", "Pt 0.00 2.26 3.22"]}}, "run_times": ["PBEsol relaxation of the host alone in the dipole's cell, with a search for lower electronic states, in our DFT code (744 atoms): 290 s on one H100.", "a search of a defect's sites and shapes, with the learned potential PET-MAD, 2 runs (288 to 744 atoms): 147 to 471 s each on 16 vCPUs (AMD EPYC 9755).", "PBEsol relaxation of the defect in the dipole's cell, with a search for lower electronic states, in our DFT code, 5 runs (744 atoms): 234 to 239 s each on one H100.", "PBEsol relaxation of the host after the guest has left, in the dipole's cell, with a search for lower electronic states, in our DFT code, 2 runs (744 atoms): 266 to 280 s each on one H100.", "PBEsol single point of the host alone in the dipole's cell, on a finer mesh, in our DFT code (744 atoms): 273 s on one H100.", "PBEsol single point of the defect in the dipole's cell, on a finer mesh, in our DFT code, 2 runs (744 atoms): 164 to 165 s each on one H100.", "r²SCAN single point of the defect in the dipole's cell, with a search for lower electronic states, in our DFT code (744 atoms): 399 s on one H100.", "r²SCAN single point of the host alone in the dipole's cell, with a search for lower electronic states, in our DFT code (744 atoms): 395 s on one H100.", "RPBE single point of the defect in the dipole's cell, with a search for lower electronic states, in our DFT code (744 atoms): 214 s on one H100.", "RPBE single point of the host alone in the dipole's cell, with a search for lower electronic states, in our DFT code (744 atoms): 213 s on one H100.", "PBEsol relaxation of the host alone in the perfect supercell, with a search for lower electronic states, in our DFT code (288 atoms): 32 s on one H100.", "PBEsol relaxation of the defect in the perfect supercell, with a search for lower electronic states, in our DFT code, 2 runs (288 atoms): 33 to 35 s each on one H100.", "PBEsol single point of the host alone in the perfect supercell, on a finer mesh, in our DFT code (288 atoms): 36 s on one H100.", "PBEsol single point of the defect in the perfect supercell, on a finer mesh, in our DFT code (288 atoms): 33 s on one H100.", "r²SCAN single point of the defect in the perfect supercell, with a search for lower electronic states, in our DFT code (288 atoms): 62 s on one H100.", "r²SCAN single point of the host alone in the perfect supercell, with a search for lower electronic states, in our DFT code (288 atoms): 52 s on one H100.", "RPBE single point of the defect in the perfect supercell, with a search for lower electronic states, in our DFT code (288 atoms): 32 s on one H100.", "RPBE single point of the host alone in the perfect supercell, with a search for lower electronic states, in our DFT code (288 atoms): 32 s on one H100."]}